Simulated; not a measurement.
{"series": "Wet etching by F⁻ with NH₄⁺, with 3 further water molecules: Si–GeH₃, with H or OH on the centre", "what_changes": "the number of OH groups on the centre", "about": "These values are gathered from the members' own records, and the series may have further members that aren't given here. A pair of members is compared in the methods that have both. The methods disagree on it if two put it in opposite orders, each by more than any stated margin, and it's otherwise too close to tell if one is within that margin. Signs are counted likewise. A percentage is null where the mean size is within the margin. Agreement between methods doesn't show that they're right.", "quantities": [{"quantity": "the free-energy barrier at 25 °C, in kJ/mol, as the largest rise from the separate reactants, their complex or an intermediate", "methods_and_checks": ["Each cluster is a free molecule, whose name gives the bond that breaks after a dash, or as atoms 1 and 2 of its SMILES, and one step's rate isn't a film's etch rate. The functionals' values are def2-TZVPD single points by PySCF 2.15.1, in SMD water unless another continuum is named, on B3LYP-D4's structures, which a learned potential proposed, and with B3LYP-D4's vibrations. Any CCSD(T) is Psi4 1.11's DLPNO, with MP2's correction to the basis limit and ωB97M-V's solvation. The separate reactants are the cluster alone, and the etchant with its waters, each at 1 mol/L but for water, which is pure. Every method's barrier is along the path whose top is the lowest found by ωB97M-V, though it may start from a minimum beside that path, and every method's highest free energy is on that same path, which needn't be the lowest by the other methods. These calculations missed their check against measurements. ωB97M-V's barriers are 13 kJ/mol (17%) off on average for molecules in water, and order 49 of 53 clearly different pairs rightly, but its differences are about as far off as the measured ones are large. Against films' etch rates it's 27 kJ/mol (30%) off for Si, Ge and their compounds, and 44 (54%) too low for metals' oxides. It orders only 24 of 35 clear pairs of films rightly, and wrongly makes nitride faster than silica in dilute HF, and Ge slower than Si in H₂O₂.", "The etchant's parts start together, and the cost of bringing them together from a dilute bath is left out."], "members": [{"member": "SiH₃–GeH₃", "note": "Associative. Its zero leaves out the coming together of F⁻ and NH₄⁺ from a dilute bath, whose free energy is −6 kJ/mol by ωB97M-V at 1 mol/L, from three waters round each.", "ωB97M-V": 85.6, "PBE0-D3(BJ)": 89.6, "r²SCAN-D4": 85.0, "LC-ωPBE-D3(BJ)": 104.8, "CCSD(T)": 97.3, "ωB97M-V in C-PCM": 72.1}, {"member": "SiH₂(OH)–GeH₃", "note": "Associative. Its zero leaves out the coming together of F⁻ and NH₄⁺ from a dilute bath, whose free energy is −6 kJ/mol by ωB97M-V at 1 mol/L, from three waters round each.", "ωB97M-V": 49.4, "PBE0-D3(BJ)": 52.0, "r²SCAN-D4": 49.9, "LC-ωPBE-D3(BJ)": 73.9, "ωB97M-V in C-PCM": 45.1}, {"member": "SiH(OH)₂–GeH₃", "note": "Associative. Its zero leaves out the coming together of F⁻ and NH₄⁺ from a dilute bath, whose free energy is −6 kJ/mol by ωB97M-V at 1 mol/L, from three waters round each.", "ωB97M-V": 43.4, "PBE0-D3(BJ)": 44.5, "r²SCAN-D4": 42.5, "LC-ωPBE-D3(BJ)": 65.9, "ωB97M-V in C-PCM": 37.8}, {"member": "Si(OH)₃–GeH₃", "note": "Associative. Its zero leaves out the coming together of F⁻ and NH₄⁺ from a dilute bath, whose free energy is −6 kJ/mol by ωB97M-V at 1 mol/L, from three waters round each.", "ωB97M-V": 44.1, "PBE0-D3(BJ)": 47.6, "r²SCAN-D4": 44.2, "LC-ωPBE-D3(BJ)": 68.1, "ωB97M-V in C-PCM": 40.1}], "agreement": {"margin": 4.0, "all methods": {"on_each_member's_sign": {"agree": 4, "disagree": 0}, "on_each_pair's_order": {"agree": 5, "disagree": 0, "too_close_to_tell": 1}}, "PBE0-D3(BJ) against ωB97M-V": {"on_each_member's_sign": {"agree": 4, "disagree": 0}, "on_each_pair's_order": {"agree": 5, "disagree": 0, "too_close_to_tell": 1}, "mean_difference": 2.8, "mean_absolute_difference_as_percent_of_the_mean_size": 5.0, "mean_absolute_difference_in_changes_between_members_as_percent_of_their_mean_size": 7.3}, "r²SCAN-D4 against ωB97M-V": {"on_each_member's_sign": {"agree": 4, "disagree": 0}, "on_each_pair's_order": {"agree": 5, "disagree": 0, "too_close_to_tell": 1}, "mean_difference": -0.225, "mean_absolute_difference_as_percent_of_the_mean_size": 0.9, "mean_absolute_difference_in_changes_between_members_as_percent_of_their_mean_size": 3.7}, "LC-ωPBE-D3(BJ) against ωB97M-V": {"on_each_member's_sign": {"agree": 4, "disagree": 0}, "on_each_pair's_order": {"agree": 5, "disagree": 0, "too_close_to_tell": 1}, "mean_difference": 22.6, "mean_absolute_difference_as_percent_of_the_mean_size": 40.5, "mean_absolute_difference_in_changes_between_members_as_percent_of_their_mean_size": 13.2}, "ωB97M-V in C-PCM against ωB97M-V": {"on_each_member's_sign": {"agree": 4, "disagree": 0}, "on_each_pair's_order": {"agree": 5, "disagree": 0, "too_close_to_tell": 1}, "mean_difference": -6.85, "mean_absolute_difference_as_percent_of_the_mean_size": 12.3, "mean_absolute_difference_in_changes_between_members_as_percent_of_their_mean_size": 22.6}}}, {"quantity": "the path's highest free energy above the separate reactants at 25 °C, in kJ/mol", "methods_and_checks": ["Each cluster is a free molecule, whose name gives the bond that breaks after a dash, or as atoms 1 and 2 of its SMILES, and one step's rate isn't a film's etch rate. The functionals' values are def2-TZVPD single points by PySCF 2.15.1, in SMD water unless another continuum is named, on B3LYP-D4's structures, which a learned potential proposed, and with B3LYP-D4's vibrations. Any CCSD(T) is Psi4 1.11's DLPNO, with MP2's correction to the basis limit and ωB97M-V's solvation. The separate reactants are the cluster alone, and the etchant with its waters, each at 1 mol/L but for water, which is pure. Every method's barrier is along the path whose top is the lowest found by ωB97M-V, though it may start from a minimum beside that path, and every method's highest free energy is on that same path, which needn't be the lowest by the other methods. These calculations missed their check against measurements. ωB97M-V's barriers are 13 kJ/mol (17%) off on average for molecules in water, and order 49 of 53 clearly different pairs rightly, but its differences are about as far off as the measured ones are large. Against films' etch rates it's 27 kJ/mol (30%) off for Si, Ge and their compounds, and 44 (54%) too low for metals' oxides. It orders only 24 of 35 clear pairs of films rightly, and wrongly makes nitride faster than silica in dilute HF, and Ge slower than Si in H₂O₂.", "The etchant's parts start together, and the cost of bringing them together from a dilute bath is left out."], "members": [{"member": "SiH₃–GeH₃", "ωB97M-V": 85.6, "PBE0-D3(BJ)": 89.6, "r²SCAN-D4": 85.0, "LC-ωPBE-D3(BJ)": 104.8, "CCSD(T)": 97.3, "ωB97M-V in C-PCM": 72.1}, {"member": "SiH₂(OH)–GeH₃", "ωB97M-V": 49.4, "PBE0-D3(BJ)": 52.0, "r²SCAN-D4": 49.9, "LC-ωPBE-D3(BJ)": 73.9, "ωB97M-V in C-PCM": 45.1}, {"member": "SiH(OH)₂–GeH₃", "ωB97M-V": 43.4, "PBE0-D3(BJ)": 44.5, "r²SCAN-D4": 42.5, "LC-ωPBE-D3(BJ)": 65.9, "ωB97M-V in C-PCM": 37.8}, {"member": "Si(OH)₃–GeH₃", "ωB97M-V": 44.1, "PBE0-D3(BJ)": 47.6, "r²SCAN-D4": 44.2, "LC-ωPBE-D3(BJ)": 68.1, "ωB97M-V in C-PCM": 40.1}], "agreement": {"margin": 4.0, "all methods": {"on_each_member's_sign": {"agree": 4, "disagree": 0}, "on_each_pair's_order": {"agree": 5, "disagree": 0, "too_close_to_tell": 1}}, "PBE0-D3(BJ) against ωB97M-V": {"on_each_member's_sign": {"agree": 4, "disagree": 0}, "on_each_pair's_order": {"agree": 5, "disagree": 0, "too_close_to_tell": 1}, "mean_difference": 2.8, "mean_absolute_difference_as_percent_of_the_mean_size": 5.0, "mean_absolute_difference_in_changes_between_members_as_percent_of_their_mean_size": 7.3}, "r²SCAN-D4 against ωB97M-V": {"on_each_member's_sign": {"agree": 4, "disagree": 0}, "on_each_pair's_order": {"agree": 5, "disagree": 0, "too_close_to_tell": 1}, "mean_difference": -0.225, "mean_absolute_difference_as_percent_of_the_mean_size": 0.9, "mean_absolute_difference_in_changes_between_members_as_percent_of_their_mean_size": 3.7}, "LC-ωPBE-D3(BJ) against ωB97M-V": {"on_each_member's_sign": {"agree": 4, "disagree": 0}, "on_each_pair's_order": {"agree": 5, "disagree": 0, "too_close_to_tell": 1}, "mean_difference": 22.6, "mean_absolute_difference_as_percent_of_the_mean_size": 40.5, "mean_absolute_difference_in_changes_between_members_as_percent_of_their_mean_size": 13.2}, "ωB97M-V in C-PCM against ωB97M-V": {"on_each_member's_sign": {"agree": 4, "disagree": 0}, "on_each_pair's_order": {"agree": 5, "disagree": 0, "too_close_to_tell": 1}, "mean_difference": -6.85, "mean_absolute_difference_as_percent_of_the_mean_size": 12.3, "mean_absolute_difference_in_changes_between_members_as_percent_of_their_mean_size": 22.6}}}]}